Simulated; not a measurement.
{"material": "Cmcm ZrSi₂(010) on R-3c Ga₂O₃(01-12)", "family": "metals on semiconductors and insulators", "design": {"substrate": "Ga2O3 R-3c", "film": "ZrSi2", "fit": 1}, "method": "One abrupt interface between two stoichiometric slabs in vacuum, at 0 K, with the film strained to the substrate. Indices are on the axes of each space group's standard setting. Each crystal was relaxed beforehand in r²SCAN+rVV10 in VASP. The learned potential PET-MAD ranked its faces and endings, and with D3 chose the arrangement, and but for magnetic metals and some other magnets set the film's thinning and inner displacements and each slab's far face, which DFT holds as they are. r²SCAN+rVV10 in our DFT code (PAW, 480 eV, dipole correction) relaxed up to 6 Å on each side of the interface, and the same atoms of each slab alone, for up to three pairs of endings. The values are those of the pair with the highest work of separation less the cost of its two cuts, which is the potential's less what the bare slabs gain in DFT. Band edges are those of the unstrained bulk crystals in HSE06, plus any spin–orbit shift from r²SCAN in VASP, lined up by the atoms' potentials in each slab's middle, and followed to the interface along any field there.", "check_against_measurements": {"summary": "The barriers were compared with published measurements on 249 pairs, whatever face was measured and with a pair's two barriers related by its measured gap, and were 0.45 eV off for electrons and 0.53 for holes (root mean square), with the largest misses on wide gaps. Their differences between two substrates under one metal beat predicting none, though for electrons only narrowly without the gaps of over 5 eV, but those between two metals on one substrate didn't: they were 0.44 eV off against 0.38, though 70% of those measured at 0.2 eV or more had the right sign. The works were compared with those of 62 pairs, mostly from liquid drops on ceramics or glass and then raised by 28% (the median by which the solid metals' calculated surface energies exceed their liquids' measured surface tensions), and were 0.76 J/m² too high on average, most of all on nitrides, SiC and diamond, and their differences were worse than predicting none (1.04 against 0.54 J/m²). The dipole is unchecked. Where two metals' barriers were calculated to differ by 0.65 eV or more, the measured difference was typically a third of that, so a ranking of metals is the calculation's, and may not hold in real contacts. The 25 electron barriers that were calculated at 0.6 eV or less, with 1.5 eV or more for holes, were 0.5 eV too low on average. About a fifth of the library was added after this comparison: most of its magnets, ordered alloys and semimetals, every crystal of over 24 atoms, and those with Pr, Nd or a noble gas. Eleven electron barriers with those metals, seven of them Cr's, were then 0.77 eV off, or 0.43 without Cr on BN, which was 2.2 eV too low. Three more were stopped unfinished.", "properties": {"electron barrier": {"bar": "missed, with an error in a change of substrate of 0.63 eV, against a bar of 0.40 and 1.31 for predicting no change", "least_change_taken_as_resolved": "0.65 eV"}, "hole barrier": {"bar": "missed, with an error in a change of substrate of 0.80 eV, against a bar of 0.40 and 1.71 for predicting no change", "least_change_taken_as_resolved": "0.8 eV"}}, "failed": {"a barrier's change between two metals on one substrate": "an error of 0.44 eV, against a bar of 0.40 and 0.38 for predicting no change", "work of separation": "an error in a change of 1.04 J/m², against a bar of 0.45 and 0.54 for predicting no change"}}, "known_limit": "Against measurements of liquid metals on crystals with a gap, this method's works of separation did worse than predicting no change. They are those of ideal, clean faces, and can be many times the measured ones, above all on diamond, SiC and nitrides. Our DFT code often warns that a k-mesh, which is shifted off Γ, lacks the crystal's symmetry. For 107 bulk crystals with that warning, the HSE06 gaps were within 0.1 eV of VASP's. Its effect on the slabs is untested.", "warnings": ["Nothing tests how far the two crystals would react in time, or whether this interface could be grown. Other faces, endings or oxygen contents can give very different values."], "caution": "Some of these results are doubtful; see the notes after them.", "substrate": {"formula": "Ga2O3", "space_group": "R-3c", "lattice_lengths_A": [4.985, 4.985, 13.421], "face": "(01-12)", "cells_in_the_ending": 1, "outer_planes_before_relaxing": "O₂, Ga₂ at 0.3 Å, O₂ at 1.1 Å, Ga₂ at 1.9 Å", "on_the_relaxed_bare_face": "each element's outermost atom lies at a depth of 0.0 Å for O and 0.4 Å for Ga", "hse06_gap_eV": 4.63, "r2scan_rvv10_gap_without_spin_orbit_coupling_eV": 3.53, "spin_orbit_coupling_included": true, "bare_ionisation_energy_eV": 8.15, "bare_electron_affinity_eV": 3.52}, "film": {"formula": "ZrSi2", "space_group": "Cmcm", "lattice_lengths_A": [3.682, 14.811, 3.664], "face": "(010)", "cells_in_the_ending": 1, "outer_planes_before_relaxing": "Zr, Si at 0.8 Å, Si at 2.3 Å", "on_the_relaxed_bare_face": "each element's outermost atom lies at a depth of 0.0 Å for Si and 0.7 Å for Zr", "note": "The lattice lengths are the unstrained crystal's, and the bare levels the strained film's.", "bare_work_function_eV": 4.49}, "fit": "2 cells of ZrSi₂(010) on 1 of Ga₂O₃(01-12), with [10-1] along [2-1-10], in 26.5 Å² and 74 atoms; the film is strained by +2.4% and −4.0% in the plane and +1.0% along its normal", "values": {"electron_barrier_eV": 0.9, "hole_barrier_eV": 3.73, "work_of_separation_J_per_m2": 2.47, "shortest_distance_across_A": 2.07, "interface_dipole_eV": 0.07}, "standard_errors": {}, "definitions": {"electron_barrier_eV": "The substrate's conduction edge less the Fermi level.", "hole_barrier_eV": "The Fermi level less the substrate's valence edge.", "work_of_separation_J_per_m2": "The energy to part the interface into two relaxed slabs, with the film still strained.", "shortest_distance_across_A": "The shortest distance between an atom of the substrate and one of the film.", "interface_dipole_eV": "How far joining raises the film's levels against the substrate's, from where a common vacuum level puts them."}, "search": ["the learned potential PET-MAD, with D3's dispersion, relaxed 30 placings of 3 pairs of endings, and has a work of separation of 2.70 J/m² for this one", "Ga₂O₃ ends, before relaxing and in one cell of its face, in O₂, Ga₂ at 0.3 Å, O₂ at 1.1 Å, Ga₂ at 1.9 Å", "ZrSi₂ ends, before relaxing and in one cell of its face, in Zr, Si at 0.8 Å, Si at 2.3 Å"], "other_endings": ["in the same DFT with ZrSi₂ ending in Si₂, Zr at 2.1 Å, Si at 2.9 Å, which ranks 0.52 J/m² behind: electron barrier 0.22 eV, hole barrier 4.42 eV, dipole +1.57 eV and work of separation 2.25 J/m², with a bare work function of 5.30 eV for ZrSi₂ and Si–O nearest across (its joined cell's furthest atom, of Si, moved 0.56 Å; less sure, for charge in r²SCAN's own bands)", "in the same DFT with ZrSi₂ ending in Si, Zr at 0.8 Å, Si₂ at 2.9 Å, which ranks 0.70 J/m² behind: electron barrier 1.18 eV, hole barrier 3.46 eV, dipole −0.32 eV and work of separation 1.93 J/m², with a bare work function of 4.37 eV for ZrSi₂ and Si–O nearest across (its joined cell's furthest atom, of Ga, moved 0.45 Å)"], "bonding": "shortest distance across 2.07 Å (Zr–O, the film's atom first); contacts within 1.17 times their covalent radii and 0.7 Å of both atoms' shortest: Zr–O 7.5 per nm² at 2.07–2.19 Å", "structure": {"cell_A": [[4.985, 0.0, 0.0], [0.0, 5.32, 0.0], [0.0, 0.0, 44.8]], "symbols": "O O Ga Ga O O Ga Ga O O O O Ga Ga O O Ga Ga O O O O Ga Ga O O Ga Ga O O O O Ga Ga O O Ga Ga O O O O Ga Ga O O Ga Ga O O Si Si Zr Si Si Zr Si Si Zr Si Si Zr Si Si Zr Si Si Zr Si Si Zr Si Si Zr", "substrate_atoms": 50, "positions_from_the_learned_potential_A": [[0.73, 3.52, 6.72], [1.76, 0.87, 6.71], [2.32, 2.64, 7.14], [0.18, 5.3, 7.14], [4.03, 1.43, 7.7], [3.45, 4.09, 7.7], [4.94, 2.93, 8.52], [2.54, 0.27, 8.52], [1.71, 2.19, 8.95], [0.78, 4.85, 8.95], [3.26, 0.43, 10.3], [4.22, 3.09, 10.3], [0.0, 4.99, 10.67], [2.49, 2.33, 10.67], [1.51, 3.79, 11.43], [0.98, 1.13, 11.43], [2.49, 5.26, 12.19], [4.99, 2.6, 12.19], [4.23, 4.5, 12.53], [3.25, 1.84, 12.53], [0.76, 2.76, 13.96], [1.74, 0.1, 13.96], [2.49, 2.0, 14.3], [4.99, 4.66, 14.3], [4.01, 0.81, 15.06], [3.47, 3.47, 15.06], [4.99, 2.28, 15.82], [2.49, 4.94, 15.82], [1.74, 1.52, 16.16], [0.76, 4.18, 16.16], [3.25, 5.1, 17.59], [4.23, 2.44, 17.59], [4.99, 4.33, 17.93], [2.49, 1.67, 17.93], [1.51, 3.13, 18.72], [0.98, 0.47, 18.71], [2.5, 4.62, 19.42], [4.98, 1.95, 19.44], [4.22, 3.84, 19.8], [3.26, 1.19, 19.81], [0.72, 2.09, 21.26], [1.74, 4.77, 21.2], [2.47, 1.38, 21.53], [0.01, 3.97, 21.52], [4.03, 0.11, 22.35], [3.46, 2.82, 22.34], [4.96, 1.59, 23.23], [2.49, 4.32, 22.97], [1.83, 0.86, 23.43], [0.79, 3.56, 23.41], [4.09, 4.91, 38.08], [1.6, 4.93, 38.09], [2.84, 3.59, 35.9], [2.83, 0.93, 35.12], [4.08, 2.27, 33.58], [4.08, 4.93, 32.75], [0.34, 3.6, 30.6], [2.84, 3.59, 30.61], [1.58, 4.93, 28.47], [4.06, 4.92, 27.65], [2.83, 3.68, 26.02], [0.34, 3.59, 25.43], [1.6, 2.25, 38.08], [4.09, 2.27, 38.09], [0.34, 0.93, 35.9], [0.34, 3.59, 35.12], [1.59, 4.93, 33.58], [1.59, 2.27, 32.75], [2.84, 0.94, 30.6], [0.34, 0.93, 30.61], [4.09, 2.26, 28.47], [1.62, 2.28, 27.63], [0.32, 0.94, 26.13], [2.81, 1.02, 25.36]], "relaxed_positions_A": [[0.73, 3.52, 6.72], [1.76, 0.87, 6.71], [2.32, 2.64, 7.14], [0.18, 5.3, 7.14], [4.03, 1.43, 7.7], [3.45, 4.09, 7.7], [4.94, 2.93, 8.52], [2.54, 0.27, 8.52], [1.71, 2.19, 8.95], [0.78, 4.85, 8.95], [3.26, 0.43, 10.3], [4.22, 3.09, 10.3], [0.0, 4.99, 10.67], [2.49, 2.33, 10.67], [1.51, 3.79, 11.43], [0.98, 1.13, 11.43], [2.49, 5.26, 12.19], [4.99, 2.6, 12.19], [4.23, 4.5, 12.53], [3.25, 1.84, 12.53], [0.76, 2.76, 13.96], [1.74, 0.1, 13.96], [2.49, 2.0, 14.3], [4.99, 4.66, 14.3], [4.01, 0.81, 15.06], [3.47, 3.47, 15.06], [4.99, 2.28, 15.82], [2.49, 4.94, 15.82], [1.74, 1.52, 16.16], [0.76, 4.18, 16.16], [3.25, 5.1, 17.59], [4.23, 2.44, 17.59], [4.99, 4.33, 17.93], [2.49, 1.67, 17.93], [1.51, 3.14, 18.69], [0.98, 0.48, 18.68], [2.5, 4.61, 19.44], [4.98, 1.94, 19.46], [4.22, 3.84, 19.78], [3.24, 1.2, 19.79], [0.74, 2.11, 21.23], [1.72, 4.78, 21.19], [2.47, 1.4, 21.54], [0.01, 3.94, 21.54], [4.02, 0.12, 22.28], [3.47, 2.84, 22.31], [4.92, 1.53, 23.28], [2.5, 4.35, 22.97], [1.83, 0.89, 23.42], [0.81, 3.6, 23.41], [3.99, 4.9, 38.18], [1.49, 4.93, 38.19], [2.73, 3.59, 36.0], [2.73, 0.93, 35.22], [3.98, 2.26, 33.68], [3.98, 4.92, 32.85], [0.24, 3.59, 30.71], [2.73, 3.59, 30.71], [1.49, 4.92, 28.55], [3.97, 4.92, 27.72], [2.71, 3.67, 26.13], [0.21, 3.59, 25.39], [1.5, 2.24, 38.18], [3.99, 2.27, 38.19], [0.24, 0.93, 36.0], [0.24, 3.59, 35.22], [1.48, 4.92, 33.68], [1.48, 2.26, 32.85], [2.73, 0.93, 30.71], [0.24, 0.93, 30.71], [3.98, 2.26, 28.56], [1.5, 2.26, 27.68], [0.24, 0.92, 26.16], [2.75, 1.0, 25.41]], "largest_force_eV_per_A": 0.041}, "notes_on_the_results": {"warnings": ["Alone, the slab of ZrSi₂ has rearranged, moving an atom of Si by 1.5 Å. Its bare levels are that slab's, and the work is measured against it."]}, "run_times": ["structure search with the learned potential PET-MAD and D3 (74 atoms): 209 s on 16 vCPUs (AMD EPYC).", "r²SCAN+rVV10 potentials and edges of a bulk crystal in our DFT code (10 atoms): 5 s on 16 vCPUs (AMD EPYC).", "HSE06 band edges of a bulk crystal in our DFT code (10 atoms): 7 s on 16 vCPUs (AMD EPYC).", "r²SCAN+rVV10 relaxation of a slab in our DFT code, 7 runs (24 to 74 atoms): 30 to 392 s each on 16 vCPUs (Intel Xeon).", "r²SCAN+rVV10 single point of a slab in our DFT code, 7 runs (24 to 74 atoms): 20 to 195 s each on 16 vCPUs (Intel Xeon)."]}